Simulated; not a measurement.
{"reaction": "MoO2Br2 + Si(OH)(OSiH3)3 → MoO2(OSi(OSiH3)3)Br + HBr", "site": "Si(OH)(OSiH3)3 stands for a lone silanol. The surface is silica.", "what": "Exchange. It breaks Mo–Br and H–O, and makes Mo–O and H–Br.", "about": "In area-selective deposition, unwanted growth often starts at a few sites or flaws of the surface that should stay bare. This is one first reaction at such a site, of a precursor, a fragment of one, an inhibitor, a co-reactant or a by-product. The second reactant is a small molecule that stands for one site of a surface, and its other groups only cap the bonds that would go on into the solid. It's free in the gas, so it lacks the solid's stiffness, crowding and neighbouring sites, and a cap that bends round and binds can set a value or a trend. Each molecule is taken as a monomer, though some dimerise, as many of Al's do. The entropies and rates are those of two free molecules, so they don't give a chance of sticking to a surface. The reaction was listed by rule, so the same pair may react faster in another way, and its molecules may never have been made. A complex may be held by a cap, and needn't be the lowest. Formulas show which atoms were joined at the start, and no multiple bonds.", "method": {"program": "PySCF 2.15.1, in Gaussian basis sets with density fitting. Elements beyond Kr have scalar-relativistic core potentials, and lighter ones no relativity.", "search": "The learned potential OrbMol-v2 searched each molecule's shapes, conformers and spins. It sought the path from random guesses with the bonds half made, and by drawing the free molecules together, and followed each saddle down on both sides. Isomers of one complex are taken to interconvert freely.", "structures": "The lowest few forms of each molecule and the lowest path's saddles were relaxed in ωB97X-D3(BJ), in def2-TZVP with def2-SVP on C and H. So were that path's intermediates, and the reactants' complex and the deepest one where the potential binds them by over 34 kJ/mol, in one whole spin. That functional also gave the harmonic vibrations (by finite differences), the dipoles, the Mayer bond orders and the Hirshfeld charges, whose free atoms are spherical, spin-restricted Hartree–Fock ones.", "energies": "Single points on those structures in def2-TZVPD, with no counterpoise correction. ωB97M-V is the main method, and each molecule has the spin that is lowest in it. Open shells are unrestricted, and so is a singlet saddle, pair's complex or molecule with a partly filled d shell, where ωB97X-D3(BJ) finds that lower. Those states were tested for stability only in that functional, from which the others start. The d⁰ molecules of Cr, Ru and Os were tested too, unless a doubt says otherwise, but are taken as open shells only where all four functionals prefer that by 8 kJ/mol or more, since exact exchange favours it. Other singlet molecules are restricted and untested. r²SCAN has no exact exchange, and usually puts barriers too low. Spin–orbit coupling is left out, but for the levels of free O, OH and halogen atoms, which are from separate first-order PBE0 runs in our DFT code.", "thermal_terms": "Ideal gases at 1 bar, of rigid rotors with unscaled harmonic vibrations, each in one conformer. The entropy of modes under about 100 cm⁻¹ is damped by Grimme's formula. All the methods share these terms.", "rates": "Transition-state theory from the free reactants over each saddle, with Eckart's tunnelling. That is in series with their meeting, as hard spheres 5 Å across, and with the products' parting, by detailed balance with such a meeting (or for a single product, with its falling apart at kT/h). They're forward rates, in the limit of high pressure, with any complex in a steady state. An error of 10 kJ/mol changes one eightfold at 300 °C. The shared entropies' error can be tenfold too, and isn't in the spread."}, "known_errors": ["Against measurements on small molecules, ωB97M-V missed three of our five marks. Its reaction enthalpies are off by 7 kJ/mol on average (8%) in 27 cases with no transition metal, which passed, and by 20 (24%) in 14 with one, which missed. Its 16 rates of abstraction are off threefold on average, which passed. Its 12 other rates are off twentyfold, and their changes between like cases by 106%, which missed. The worst are its only two of transition metals: Ti(NMe2)4 with NH3 is ten million times too slow, for no known reason, and Fe(CO)4 with H2, which changes spin, 20,000 times too fast. Its 20 activation energies are off by 7 kJ/mol (42%), which missed. In that order CCSD(T), which lacks that Ti case, is off by 6%, 16%, elevenfold, eightfold and 21%. Four more cases have no calculated rate. Nearly all the rates are of silanes and germanes, and none is of Mo, W, Ru, Rh or Ir, nor of an exchange between centres, a silylation, an addition to an oxo or a transfer of O.", "In 47 random cases with a rate, most of them small, a separate search from other random starts gave one over ten times higher in 1 (2%), by 300,000 times, and over ten times lower in 2.", "DFT refines only the potential's lowest saddle for a stage, unless that fails. ", "No site's model was checked against a measurement on a surface. So a small difference between two sites may be chance."], "molecules": {"MoO2Br2": {"spin": "singlet", "reacting_bonds": ["Mo–Br 2.38 Å, order 1.03"], "charges_e": ["Mo +0.83"], "dipole_D": 1.25, "symmetry_number": 2}, "Si(OH)(OSiH3)3": {"spin": "singlet", "reacting_bonds": ["H–O 0.96 Å, order 0.93"], "dipole_D": 0.85, "symmetry_number": 1}, "MoO2(OSi(OSiH3)3)Br": {"spin": "singlet", "reacting_bonds": ["Mo–O 1.86 Å, order 0.90"], "charges_e": ["Mo +0.93"], "dipole_D": 2.37, "symmetry_number": 1}, "HBr": {"spin": "singlet", "reacting_bonds": ["H–Br 1.42 Å, order 0.99"], "dipole_D": 0.95, "symmetry_number": 1}}, "reaction_enthalpy_at_298_K_kJ_mol": {"ωB97M-V": 0.8, "PW6B95-D3(BJ)": 0.0, "PBE0-D3(BJ)": 6.6, "r²SCAN-D4": 5.3, "range": "6.6 kJ/mol, of values near zero", "signs": "too near zero to tell"}, "of_which_zero_point_kJ_mol": -8.6, "reaction_entropy_at_298_K_J_mol_K": -56.0, "ωB97M-V_reaction_free_energy_at_1_bar_kJ_mol": {"100 °C": 21.9, "200 °C": 27.9, "300 °C": 33.7, "400 °C": 39.6}, "paths": [{"whole_spin": "singlet", "tries": 224, "path": "The lowest found. A lower one may exist.", "stages": [{"saddle_between": "the reactants' complex and the products' complex, by descents on the potential, whose saddle is like this one", "imaginary_mode_cm-1": "652i", "enthalpy_over_the_free_reactants_at_298_K_kJ_mol": {"ωB97M-V": 29.1, "PW6B95-D3(BJ)": 24.2, "PBE0-D3(BJ)": 24.4, "r²SCAN-D4": 22.7, "range": "6.4 kJ/mol, 25% of their mean size", "signs": "agree"}, "of_which_zero_point_kJ_mol": -7.6, "entropy_at_298_K_J_mol_K": -223.2, "parting": ["Mo–Br 2.87 Å, order 0.48", "H–O 1.40 Å, order 0.20"], "forming": ["Mo–O 1.98 Å, order 0.61", "H–Br 1.55 Å, order 0.70"], "charge_on_the_first_reactants_atoms_e": 0.05, "structure_Å": "Mo 0.00 0.00 0.00; Br 1.92 -0.81 -1.24; Br 1.79 2.12 0.77; O -1.26 -0.67 -0.87; O 0.05 -0.83 1.42; O -0.94 1.69 0.43; H 0.25 2.35 0.74; Si -2.42 2.16 -0.15; O -3.55 1.13 0.33; Si -4.31 -0.27 -0.12; H -5.74 -0.12 0.24; H -3.72 -1.41 0.63; H -4.18 -0.47 -1.58; O -2.72 3.63 0.43; Si -3.84 4.29 1.45; H -3.73 3.67 2.79; H -3.55 5.74 1.53; H -5.21 4.07 0.91; O -2.31 2.20 -1.77; Si -1.15 1.76 -2.85; H -1.58 0.58 -3.63; H -0.86 2.91 -3.74; H 0.10 1.44 -2.10"}], "lowest_complexes_found": [{"what": "the reactants' complex", "enthalpy_over_the_free_reactants_at_298_K_kJ_mol": {"ωB97M-V": -47.4, "PW6B95-D3(BJ)": -52.7, "PBE0-D3(BJ)": -44.0, "r²SCAN-D4": -40.0, "range": "12.7 kJ/mol, 28% of their mean size", "signs": "agree"}, "entropy_at_298_K_J_mol_K": -205.4, "parting": ["Mo–Br 2.43 Å, order 0.97", "H–O 0.96 Å, order 0.90"], "forming": ["Mo–O 2.43 Å, order 0.19", "H–Br 2.80 Å, order 0.00"], "charge_on_the_first_reactants_atoms_e": -0.03}]}], "rates": {"°C": [100, 200, 300, 400], "log10_rate_constant_cm3_per_molecule_and_s": {"ωB97M-V": [-22.1, -21.1, -20.4, -19.9], "PW6B95-D3(BJ)": [-21.4, -20.6, -20.0, -19.5], "PBE0-D3(BJ)": [-21.4, -20.6, -20.0, -19.6], "r²SCAN-D4": [-21.2, -20.4, -19.8, -19.4], "range": [0.9, 0.7, 0.6, 0.5]}, "ωB97M-V_log10_chance_per_collision": [-12.4, -11.5, -10.8, -10.4], "ωB97M-V_limited_at_300_°C_by": "a saddle", "ωB97M-V_tunnelling_factor_at_the_highest_saddle": [1.3, 1.2, 1.1, 1.1]}, "run_times": ["search over shapes, conformers and spins, with the learned potential OrbMol-v2, 4 runs (2 to 21 atoms): 14 to 129 s each on 4 vCPUs (AMD EPYC).", "ωB97X-D3(BJ) relaxations and vibrations, and single points in four functionals, in PySCF (5 atoms): 280 s on 8 vCPUs (AMD EPYC).", "ωB97X-D3(BJ) relaxations and vibrations, and single points in four functionals, in PySCF (18 atoms): 841 s on 16 vCPUs (AMD EPYC).", "ωB97X-D3(BJ) relaxations and vibrations, and single points in four functionals, in PySCF (21 atoms): 4,386 s on 32 vCPUs (AMD EPYC).", "ωB97X-D3(BJ) relaxations and vibrations, and single points in four functionals, in PySCF (2 atoms): 10 s on 4 vCPUs (AMD EPYC).", "search for a reaction's path, with the learned potential OrbMol-v2, 2 runs (23 atoms): 634 to 651 s each on 16 vCPUs (AMD EPYC).", "ωB97X-D3(BJ) saddle search and vibrations, and single points in four functionals, in PySCF (23 atoms): 4,853 s on 32 vCPUs (AMD EPYC).", "ωB97X-D3(BJ) relaxation of a complex, its vibrations, and single points in four functionals, in PySCF (23 atoms): 5,764 s on 32 vCPUs (AMD EPYC)."]}